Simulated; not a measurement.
{"series": "Thermal ALD on IrSi(011) with SiH3N(CH3)2", "what_changes": "the metal's precursor", "about": "These values are gathered from the members' own records, and the series may have further members that aren't given here. A pair of members is compared in the methods that have both. The methods disagree on it if two put it in opposite orders, each by more than any stated margin, and it's otherwise too close to tell if one is within that margin. Signs are counted likewise. A percentage is null where the mean size is within the margin. Agreement between methods doesn't show that they're right.", "quantities": [{"quantity": "the lowest temperature at which the film grows, limited or not, in K"}, {"quantity": "the lowest temperature at which the precursor by itself goes on depositing its metal, or a carbide, nitride, oxide or phosphide of it, in K", "methods_and_checks": ["Our own mean-field simulations of thermal ALD on one face of the film, every 25 °C from 50 to 650 °C, with rate constants from plane-wave DFT: rev-vdW-DF2's structures and vibrations, and each functional's single points. Doses are 10 Pa of the precursor for 2 s and 100 Pa of each co-reactant for 10 s. optB88-vdW is close kin to rev-vdW-DF2, and RPBE has no dispersion, which can give a molecule a false barrier to landing. The model has only the film's own surface and buries free carbon only where a quantity says so, so it can miss the decomposition that ends a real window. It assumes that by-products never return, so that an uphill cycle can run, that a dose of Si or B limits itself, and that just one layer of a compound film can react in a cycle, and mixes freely. It also assumes that H and a co-reactant's own species don't crowd the precursor's, though in DFT's layers they do. Many windows rest on that, so a note gives rev-vdW-DF2's value with shared crowding where it differs. Each cycle has its own list of steps, whose choice can change a carbon-bearing precursor's growth hundreds of times, and decide whether there is any. A full layer can jam, since a step's products need their whole size in it, which can give a false lack of growth. Growth can be very sensitive to those sizes: making one residue 7% smaller cut one cycle's a hundredfold, and giving fragments that differ only in H their own sizes, in place of one, moved some onsets by over 200 K, in several functionals alike. Growth counts as the film's where it's near its composition, the precursor doesn't go on depositing with its residues, and no one foreign solid stays favoured, with over one atom a nm² of its foreign elements on the face, through all the doses (in unlimited growth, the precursor's) of the last cycle, or of most of the last ones where they swing. One usually is after some dose, so a real film may be impure. Growth doesn't count as self-limited where a longer dose of the precursor, or of a co-reactant with Al or Zn, was found to raise the deposit steeply, to several layers. All four functionals put every checked deposition from a halide, a carbonyl or RuO4 too far uphill, by about half of its enthalpy's mean size, so a lack of growth, or etching, may be false even where they agree. This model missed our pass mark against published processes (70% of each outcome right, and temperatures within 50 K, better than guessing their median and 75% in order). So did an earlier version, whose cases guided its changes. It ran at its own doses, on flat faces, and is fitted to no case, but wasn't built blind to any. Growth counted, self-limited or not, at any temperature that the paper tried, unless one foreign solid stayed favoured. The figures are rev-vdW-DF2's. Its new cases are too few for a pass. Of 6 processes that grew the metal, it grew it in 3, but all of those are just old cases with one more dose. In 6 that grew an oxide or a nitride, it grew no metal, but nothing else either. For 7 precursors, its temperatures of decomposition were a mean 219 K from the published ones (42% of the absolute temperature; +162 K with its sign), or 120 K (23%; +40 K) if their carbon can become graphite, against 85 K for guessing their median. Many of the published ones are only upper bounds, and one is disputed. On the old cases, which are no test of the changes, it grew the metal in 19 of the 24 that did (RPBE in 4, and rev-vdW-DF2 in 2 if every adsorbate crowds every other), and wrongly in 3 of the 11 that didn't. It was off by 78 K (16%; +58 K) in 18 lowest reported temperatures of growth, against 47 K for guessing, and by 267 K (50%; +255 K) in 8 of decomposition, or 126 K (24%; +37 K) with graphite, against 86 K. Temperatures outside 50 to 650 °C count as those ends, and without graphite 9 of the 15 precursors didn't decompose below 650 °C. Most of the processes that grew the metal burn the ligands of Ru, Rh or Ir, and none confirms the model's growth from a chloride, or of a silicide or an aluminide. The model also missed our pass mark on published processes for Co, Cu, Ni, Pt, W and four nitrides, with no silicide or aluminide among them. They were listed beforehand, but the model was then changed after runs on closely related cycles, and a few weren't calculated. In rev-vdW-DF2 it grew the metal in 13 of 15 that did (7 if every adsorbate crowds every other, and 4 in RPBE), though two of those were only a Cu precursor's own decomposition. The count stayed at 13 until more of nitrogen's steps were added, which made it 14, but that came after these results had been seen, so the gain is no test. It grew the metal in just 2 of 12 more that had been set aside as poorer tests. It grew a conducting nitride in 2 of 10 that did, and only from 450 °C. Of 28 that gave an oxide, another nitride or nothing, it wrongly grew the conductor in 11 (4 with that crowding), and nothing in 14. With O₂ or O₃ as the only co-reactant, all 12 processes of Co, Cu, Ni and W really gave oxides, but it gave the metal in 7. It was off by a mean 122 K (23% of the absolute temperature; +89 K with its sign) in 11 lowest reported temperatures of growth, most of all on the nitrides, against 79 K for guessing their median. In 11 temperatures of decomposition, many only bounds and none on Cu or Ni, it was off by 264 K (51%; +264 K), or 135 K (26%; +84 K) with graphite, against 66 K. Those figures count as 650 °C the 2 that didn't grow below that, and the 7 that didn't decompose (1 with graphite)."], "members": [{"member": "Ir(C2H4)2Cp", "note": "No temperature can be given in RPBE. Any metal from the precursor by itself grows at this compound face's rates, though it would soon cover the face, so such growth may be false. The precursor's carbon has no sink in the model's main runs, so any that stays shuts the face, and limits the growth by assumption. A lack of deposition by the precursor alone, or a window's upper end, is therefore no sign that it's stable. In the other limit, if its carbon can also become graphite with no barrier, which may be too easy, the precursor alone first goes on depositing at 400 °C in rev-vdW-DF2. Only bare C atoms and chains become graphite, so any other fragments can jam the face, and delay that by over 100 K.", "rev-vdW-DF2": 723.0, "r²SCAN+rVV10": 748.0, "optB88-vdW": 698.0}, {"member": "Ir(CH2CHCH2)(CO)3", "note": "Any metal from the precursor by itself grows at this compound face's rates, though it would soon cover the face, so such growth may be false. The precursor's carbon has no sink in the model's main runs, so any that stays shuts the face, and limits the growth by assumption. A lack of deposition by the precursor alone, or a window's upper end, is therefore no sign that it's stable. In the other limit, if its carbon can also become graphite with no barrier, which may be too easy, the precursor alone first goes on depositing at 225 °C in rev-vdW-DF2. Only bare C atoms and chains become graphite, so any other fragments can jam the face, and delay that by over 100 K.", "rev-vdW-DF2": 498.0, "optB88-vdW": 498.0}, {"member": "Ir(CH2CHCH2)3", "note": "No temperature can be given in RPBE. Any metal from the precursor by itself grows at this compound face's rates, though it would soon cover the face, so such growth may be false. The precursor's carbon has no sink in the model's main runs, so any that stays shuts the face, and limits the growth by assumption. A lack of deposition by the precursor alone, or a window's upper end, is therefore no sign that it's stable. In the other limit, if its carbon can also become graphite with no barrier, which may be too easy, the precursor alone first goes on depositing at 225 °C in rev-vdW-DF2. Only bare C atoms and chains become graphite, so any other fragments can jam the face, and delay that by over 100 K.", "rev-vdW-DF2": 498.0}, {"member": "Ir(EtCp)(cod)", "note": "No temperature can be given in rev-vdW-DF2, r²SCAN+rVV10 and RPBE. Any metal from the precursor by itself grows at this compound face's rates, though it would soon cover the face, so such growth may be false. At 600 °C in optB88-vdW the deposit rises in step with the precursor's dose, though the precursor alone deposits almost nothing. That run has only the shared steps, and may crowd the precursor's own O, N or Si differently, so either result may be false. The precursor's carbon has no sink in the model's main runs, so any that stays shuts the face, and limits the growth by assumption. A lack of deposition by the precursor alone, or a window's upper end, is therefore no sign that it's stable. In the other limit, if its carbon can also become graphite with no barrier, which may be too easy, the precursor alone first goes on depositing at 500 °C in rev-vdW-DF2. Only bare C atoms and chains become graphite, so any other fragments can jam the face, and delay that by over 100 K.", "optB88-vdW": 798.0}, {"member": "Ir(Me-amd)(CO)2", "note": "Any metal from the precursor by itself grows at this compound face's rates, though it would soon cover the face, so such growth may be false. As the precursor lands, a ligand already lets go of much of its hold on the metal, so its binding includes that, and its first barriers aren't those of the whole molecule. Whether a search finds such a form is partly chance, and can make similar precursors' binding differ by over 2 eV. The precursor's carbon has no sink in the model's main runs, so any that stays shuts the face, and limits the growth by assumption. A lack of deposition by the precursor alone, or a window's upper end, is therefore no sign that it's stable. In the other limit, if its carbon can also become graphite with no barrier, which may be too easy, the precursor alone first goes on depositing at 225 °C in rev-vdW-DF2. Only bare C atoms and chains become graphite, so any other fragments can jam the face, and delay that by over 100 K.", "rev-vdW-DF2": 498.0, "r²SCAN+rVV10": 573.0, "optB88-vdW": 448.0, "RPBE": 448.0}, {"member": "Ir(acac)(CO)2", "note": "No temperature can be given in r²SCAN+rVV10, optB88-vdW and RPBE. With shared crowding, 873 K. Any metal from the precursor by itself grows at this compound face's rates, though it would soon cover the face, so such growth may be false. As the precursor lands, a ligand already lets go of much of its hold on the metal, so its binding includes that, and its first barriers aren't those of the whole molecule. Whether a search finds such a form is partly chance, and can make similar precursors' binding differ by over 2 eV. The precursor's carbon has no sink in the model's main runs, so any that stays shuts the face, and limits the growth by assumption. A lack of deposition by the precursor alone, or a window's upper end, is therefore no sign that it's stable. In the other limit, if its carbon can also become graphite with no barrier, which may be too easy, the precursor alone first goes on depositing at 550 °C in rev-vdW-DF2. Only bare C atoms and chains become graphite, so any other fragments can jam the face, and delay that by over 100 K. Near or below the simulated amounts of O*, DFT's layers rebuild the face or react, so their saturation is unsure, and a real face may go on reacting.", "rev-vdW-DF2": 823.0}, {"member": "Ir(acac)3", "note": "No temperature can be given in RPBE. Any metal from the precursor by itself grows at this compound face's rates, though it would soon cover the face, so such growth may be false. The precursor's carbon has no sink in the model's main runs, so any that stays shuts the face, and limits the growth by assumption. A lack of deposition by the precursor alone, or a window's upper end, is therefore no sign that it's stable. In the other limit, if its carbon can also become graphite with no barrier, which may be too easy, the precursor alone first goes on depositing at 250 °C in rev-vdW-DF2. Only bare C atoms and chains become graphite, so any other fragments can jam the face, and delay that by over 100 K.", "r²SCAN+rVV10": 598.0, "optB88-vdW": 623.0}, {"member": "IrCl(CO)3", "note": "Any metal from the precursor by itself grows at this compound face's rates, though it would soon cover the face, so such growth may be false. The precursor's carbon has no sink in the model's main runs, so any that stays shuts the face, and limits the growth by assumption. A lack of deposition by the precursor alone, or a window's upper end, is therefore no sign that it's stable. In the other limit, if its carbon can also become graphite with no barrier, which may be too easy, the precursor alone first goes on depositing at 325 °C in rev-vdW-DF2. Only bare C atoms and chains become graphite, so any other fragments can jam the face, and delay that by over 100 K. ", "rev-vdW-DF2": 598.0, "r²SCAN+rVV10": 623.0, "optB88-vdW": 623.0, "RPBE": 673.0}, {"member": "IrCl3", "note": "Any metal from the precursor by itself grows at this compound face's rates, though it would soon cover the face, so such growth may be false. In rev-vdW-DF2, if it is as volatile as IrI3, IrCl3's dose is over 10,000 times its vapour pressure at 50 to 600 °C, so it would probably just condense there. The model doesn't let it, so any growth there may be false. Near or below the simulated amounts of Cl*, DFT's layers rebuild the face or react, so their saturation is unsure, and a real face may go on reacting.", "rev-vdW-DF2": 448.0, "RPBE": 373.0}, {"member": "IrCp(CO)2", "note": "With shared crowding, 673 K. Any metal from the precursor by itself grows at this compound face's rates, though it would soon cover the face, so such growth may be false. As the precursor lands, a ligand already lets go of much of its hold on the metal, so its binding includes that, and its first barriers aren't those of the whole molecule. Whether a search finds such a form is partly chance, and can make similar precursors' binding differ by over 2 eV. The precursor's carbon has no sink in the model's main runs, so any that stays shuts the face, and limits the growth by assumption. A lack of deposition by the precursor alone, or a window's upper end, is therefore no sign that it's stable. In the other limit, if its carbon can also become graphite with no barrier, which may be too easy, the precursor alone first goes on depositing at 350 °C in rev-vdW-DF2. Only bare C atoms and chains become graphite, so any other fragments can jam the face, and delay that by over 100 K.", "rev-vdW-DF2": 648.0, "r²SCAN+rVV10": 723.0, "optB88-vdW": 648.0, "RPBE": 698.0}, {"member": "IrF6", "note": "None up to 923 K in rev-vdW-DF2, r²SCAN+rVV10, optB88-vdW and RPBE. Near or below the simulated amounts of F*, DFT's layers rebuild the face or react, so their saturation is unsure, and a real face may go on reacting."}, {"member": "IrH(PF3)4", "note": "None up to 923 K in RPBE. With shared crowding, 873 K. Any metal from the precursor by itself grows at this compound face's rates, though it would soon cover the face, so such growth may be false. Near or below the simulated amounts of P*, DFT's layers rebuild the face or react, so their saturation is unsure, and a real face may go on reacting.", "rev-vdW-DF2": 898.0, "r²SCAN+rVV10": 923.0, "optB88-vdW": 873.0}]}, {"quantity": "the lowest temperature at which one dose of the precursor by itself leaves a C atom a nm² in broken ligands, in K", "methods_and_checks": ["Our own mean-field simulations of thermal ALD on one face of the film, every 25 °C from 50 to 650 °C, with rate constants from plane-wave DFT: rev-vdW-DF2's structures and vibrations, and each functional's single points. Doses are 10 Pa of the precursor for 2 s and 100 Pa of each co-reactant for 10 s. optB88-vdW is close kin to rev-vdW-DF2, and RPBE has no dispersion, which can give a molecule a false barrier to landing. The model has only the film's own surface and buries free carbon only where a quantity says so, so it can miss the decomposition that ends a real window. It assumes that by-products never return, so that an uphill cycle can run, that a dose of Si or B limits itself, and that just one layer of a compound film can react in a cycle, and mixes freely. It also assumes that H and a co-reactant's own species don't crowd the precursor's, though in DFT's layers they do. Many windows rest on that, so a note gives rev-vdW-DF2's value with shared crowding where it differs. Each cycle has its own list of steps, whose choice can change a carbon-bearing precursor's growth hundreds of times, and decide whether there is any. A full layer can jam, since a step's products need their whole size in it, which can give a false lack of growth. Growth can be very sensitive to those sizes: making one residue 7% smaller cut one cycle's a hundredfold, and giving fragments that differ only in H their own sizes, in place of one, moved some onsets by over 200 K, in several functionals alike. Growth counts as the film's where it's near its composition, the precursor doesn't go on depositing with its residues, and no one foreign solid stays favoured, with over one atom a nm² of its foreign elements on the face, through all the doses (in unlimited growth, the precursor's) of the last cycle, or of most of the last ones where they swing. One usually is after some dose, so a real film may be impure. Growth doesn't count as self-limited where a longer dose of the precursor, or of a co-reactant with Al or Zn, was found to raise the deposit steeply, to several layers. All four functionals put every checked deposition from a halide, a carbonyl or RuO4 too far uphill, by about half of its enthalpy's mean size, so a lack of growth, or etching, may be false even where they agree. This model missed our pass mark against published processes (70% of each outcome right, and temperatures within 50 K, better than guessing their median and 75% in order). So did an earlier version, whose cases guided its changes. It ran at its own doses, on flat faces, and is fitted to no case, but wasn't built blind to any. Growth counted, self-limited or not, at any temperature that the paper tried, unless one foreign solid stayed favoured. The figures are rev-vdW-DF2's. Its new cases are too few for a pass. Of 6 processes that grew the metal, it grew it in 3, but all of those are just old cases with one more dose. In 6 that grew an oxide or a nitride, it grew no metal, but nothing else either. For 7 precursors, its temperatures of decomposition were a mean 219 K from the published ones (42% of the absolute temperature; +162 K with its sign), or 120 K (23%; +40 K) if their carbon can become graphite, against 85 K for guessing their median. Many of the published ones are only upper bounds, and one is disputed. On the old cases, which are no test of the changes, it grew the metal in 19 of the 24 that did (RPBE in 4, and rev-vdW-DF2 in 2 if every adsorbate crowds every other), and wrongly in 3 of the 11 that didn't. It was off by 78 K (16%; +58 K) in 18 lowest reported temperatures of growth, against 47 K for guessing, and by 267 K (50%; +255 K) in 8 of decomposition, or 126 K (24%; +37 K) with graphite, against 86 K. Temperatures outside 50 to 650 °C count as those ends, and without graphite 9 of the 15 precursors didn't decompose below 650 °C. Most of the processes that grew the metal burn the ligands of Ru, Rh or Ir, and none confirms the model's growth from a chloride, or of a silicide or an aluminide. The model also missed our pass mark on published processes for Co, Cu, Ni, Pt, W and four nitrides, with no silicide or aluminide among them. They were listed beforehand, but the model was then changed after runs on closely related cycles, and a few weren't calculated. In rev-vdW-DF2 it grew the metal in 13 of 15 that did (7 if every adsorbate crowds every other, and 4 in RPBE), though two of those were only a Cu precursor's own decomposition. The count stayed at 13 until more of nitrogen's steps were added, which made it 14, but that came after these results had been seen, so the gain is no test. It grew the metal in just 2 of 12 more that had been set aside as poorer tests. It grew a conducting nitride in 2 of 10 that did, and only from 450 °C. Of 28 that gave an oxide, another nitride or nothing, it wrongly grew the conductor in 11 (4 with that crowding), and nothing in 14. With O₂ or O₃ as the only co-reactant, all 12 processes of Co, Cu, Ni and W really gave oxides, but it gave the metal in 7. It was off by a mean 122 K (23% of the absolute temperature; +89 K with its sign) in 11 lowest reported temperatures of growth, most of all on the nitrides, against 79 K for guessing their median. In 11 temperatures of decomposition, many only bounds and none on Cu or Ni, it was off by 264 K (51%; +264 K), or 135 K (26%; +84 K) with graphite, against 66 K. Those figures count as 650 °C the 2 that didn't grow below that, and the 7 that didn't decompose (1 with graphite)."], "members": [{"member": "Ir(C2H4)2Cp", "note": "None up to 923 K in RPBE. Perhaps lower in r²SCAN+rVV10. Any metal from the precursor by itself grows at this compound face's rates, though it would soon cover the face, so such growth may be false. The precursor's carbon has no sink in the model's main runs, so any that stays shuts the face, and limits the growth by assumption. A lack of deposition by the precursor alone, or a window's upper end, is therefore no sign that it's stable. In the other limit, if its carbon can also become graphite with no barrier, which may be too easy, the precursor alone first goes on depositing at 400 °C in rev-vdW-DF2. Only bare C atoms and chains become graphite, so any other fragments can jam the face, and delay that by over 100 K.", "r²SCAN+rVV10": 323.0, "optB88-vdW": 498.0}, {"member": "Ir(CH2CHCH2)(CO)3", "note": "Perhaps lower in rev-vdW-DF2, r²SCAN+rVV10, optB88-vdW and RPBE. Any metal from the precursor by itself grows at this compound face's rates, though it would soon cover the face, so such growth may be false. The precursor's carbon has no sink in the model's main runs, so any that stays shuts the face, and limits the growth by assumption. A lack of deposition by the precursor alone, or a window's upper end, is therefore no sign that it's stable. In the other limit, if its carbon can also become graphite with no barrier, which may be too easy, the precursor alone first goes on depositing at 225 °C in rev-vdW-DF2. Only bare C atoms and chains become graphite, so any other fragments can jam the face, and delay that by over 100 K.", "rev-vdW-DF2": 323.0, "r²SCAN+rVV10": 323.0, "optB88-vdW": 323.0, "RPBE": 323.0}, {"member": "Ir(CH2CHCH2)3", "note": "None up to 923 K in RPBE. Perhaps lower in rev-vdW-DF2, r²SCAN+rVV10 and optB88-vdW. With shared crowding, 348 K. Any metal from the precursor by itself grows at this compound face's rates, though it would soon cover the face, so such growth may be false. The precursor's carbon has no sink in the model's main runs, so any that stays shuts the face, and limits the growth by assumption. A lack of deposition by the precursor alone, or a window's upper end, is therefore no sign that it's stable. In the other limit, if its carbon can also become graphite with no barrier, which may be too easy, the precursor alone first goes on depositing at 225 °C in rev-vdW-DF2. Only bare C atoms and chains become graphite, so any other fragments can jam the face, and delay that by over 100 K.", "rev-vdW-DF2": 323.0, "r²SCAN+rVV10": 323.0, "optB88-vdW": 323.0}, {"member": "Ir(EtCp)(cod)", "note": "None up to 923 K in RPBE. Perhaps lower in rev-vdW-DF2, r²SCAN+rVV10 and optB88-vdW. Any metal from the precursor by itself grows at this compound face's rates, though it would soon cover the face, so such growth may be false. At 600 °C in optB88-vdW the deposit rises in step with the precursor's dose, though the precursor alone deposits almost nothing. That run has only the shared steps, and may crowd the precursor's own O, N or Si differently, so either result may be false. The precursor's carbon has no sink in the model's main runs, so any that stays shuts the face, and limits the growth by assumption. A lack of deposition by the precursor alone, or a window's upper end, is therefore no sign that it's stable. In the other limit, if its carbon can also become graphite with no barrier, which may be too easy, the precursor alone first goes on depositing at 500 °C in rev-vdW-DF2. Only bare C atoms and chains become graphite, so any other fragments can jam the face, and delay that by over 100 K.", "rev-vdW-DF2": 323.0, "r²SCAN+rVV10": 323.0, "optB88-vdW": 323.0}, {"member": "Ir(Me-amd)(CO)2", "note": "Perhaps lower in rev-vdW-DF2, r²SCAN+rVV10 and optB88-vdW. Any metal from the precursor by itself grows at this compound face's rates, though it would soon cover the face, so such growth may be false. As the precursor lands, a ligand already lets go of much of its hold on the metal, so its binding includes that, and its first barriers aren't those of the whole molecule. Whether a search finds such a form is partly chance, and can make similar precursors' binding differ by over 2 eV. The precursor's carbon has no sink in the model's main runs, so any that stays shuts the face, and limits the growth by assumption. A lack of deposition by the precursor alone, or a window's upper end, is therefore no sign that it's stable. In the other limit, if its carbon can also become graphite with no barrier, which may be too easy, the precursor alone first goes on depositing at 225 °C in rev-vdW-DF2. Only bare C atoms and chains become graphite, so any other fragments can jam the face, and delay that by over 100 K.", "rev-vdW-DF2": 323.0, "r²SCAN+rVV10": 323.0, "optB88-vdW": 323.0, "RPBE": 373.0}, {"member": "Ir(acac)(CO)2", "note": "Perhaps lower in rev-vdW-DF2, r²SCAN+rVV10, optB88-vdW and RPBE. Any metal from the precursor by itself grows at this compound face's rates, though it would soon cover the face, so such growth may be false. As the precursor lands, a ligand already lets go of much of its hold on the metal, so its binding includes that, and its first barriers aren't those of the whole molecule. Whether a search finds such a form is partly chance, and can make similar precursors' binding differ by over 2 eV. The precursor's carbon has no sink in the model's main runs, so any that stays shuts the face, and limits the growth by assumption. A lack of deposition by the precursor alone, or a window's upper end, is therefore no sign that it's stable. In the other limit, if its carbon can also become graphite with no barrier, which may be too easy, the precursor alone first goes on depositing at 550 °C in rev-vdW-DF2. Only bare C atoms and chains become graphite, so any other fragments can jam the face, and delay that by over 100 K. Near or below the simulated amounts of O*, DFT's layers rebuild the face or react, so their saturation is unsure, and a real face may go on reacting.", "rev-vdW-DF2": 323.0, "r²SCAN+rVV10": 323.0, "optB88-vdW": 323.0, "RPBE": 323.0}, {"member": "Ir(acac)3", "note": "None up to 923 K in RPBE. Any metal from the precursor by itself grows at this compound face's rates, though it would soon cover the face, so such growth may be false. The precursor's carbon has no sink in the model's main runs, so any that stays shuts the face, and limits the growth by assumption. A lack of deposition by the precursor alone, or a window's upper end, is therefore no sign that it's stable. In the other limit, if its carbon can also become graphite with no barrier, which may be too easy, the precursor alone first goes on depositing at 250 °C in rev-vdW-DF2. Only bare C atoms and chains become graphite, so any other fragments can jam the face, and delay that by over 100 K.", "rev-vdW-DF2": 373.0, "r²SCAN+rVV10": 348.0, "optB88-vdW": 423.0}, {"member": "IrCl(CO)3", "note": "None up to 923 K in rev-vdW-DF2, r²SCAN+rVV10, optB88-vdW and RPBE. Any metal from the precursor by itself grows at this compound face's rates, though it would soon cover the face, so such growth may be false. The precursor's carbon has no sink in the model's main runs, so any that stays shuts the face, and limits the growth by assumption. A lack of deposition by the precursor alone, or a window's upper end, is therefore no sign that it's stable. In the other limit, if its carbon can also become graphite with no barrier, which may be too easy, the precursor alone first goes on depositing at 325 °C in rev-vdW-DF2. Only bare C atoms and chains become graphite, so any other fragments can jam the face, and delay that by over 100 K. "}, {"member": "IrCp(CO)2", "note": "Perhaps lower in rev-vdW-DF2, r²SCAN+rVV10 and optB88-vdW. Any metal from the precursor by itself grows at this compound face's rates, though it would soon cover the face, so such growth may be false. As the precursor lands, a ligand already lets go of much of its hold on the metal, so its binding includes that, and its first barriers aren't those of the whole molecule. Whether a search finds such a form is partly chance, and can make similar precursors' binding differ by over 2 eV. The precursor's carbon has no sink in the model's main runs, so any that stays shuts the face, and limits the growth by assumption. A lack of deposition by the precursor alone, or a window's upper end, is therefore no sign that it's stable. In the other limit, if its carbon can also become graphite with no barrier, which may be too easy, the precursor alone first goes on depositing at 350 °C in rev-vdW-DF2. Only bare C atoms and chains become graphite, so any other fragments can jam the face, and delay that by over 100 K.", "rev-vdW-DF2": 323.0, "r²SCAN+rVV10": 323.0, "optB88-vdW": 323.0, "RPBE": 348.0}]}, {"quantity": "the lowest temperature at which the precursor by itself goes on depositing if its carbon can also become graphite with no barrier, in K", "methods_and_checks": ["Our own mean-field simulations of thermal ALD on one face of the film, every 25 °C from 50 to 650 °C, with rate constants from plane-wave DFT: rev-vdW-DF2's structures and vibrations, and each functional's single points. Doses are 10 Pa of the precursor for 2 s and 100 Pa of each co-reactant for 10 s. optB88-vdW is close kin to rev-vdW-DF2, and RPBE has no dispersion, which can give a molecule a false barrier to landing. The model has only the film's own surface and buries free carbon only where a quantity says so, so it can miss the decomposition that ends a real window. It assumes that by-products never return, so that an uphill cycle can run, that a dose of Si or B limits itself, and that just one layer of a compound film can react in a cycle, and mixes freely. It also assumes that H and a co-reactant's own species don't crowd the precursor's, though in DFT's layers they do. Many windows rest on that, so a note gives rev-vdW-DF2's value with shared crowding where it differs. Each cycle has its own list of steps, whose choice can change a carbon-bearing precursor's growth hundreds of times, and decide whether there is any. A full layer can jam, since a step's products need their whole size in it, which can give a false lack of growth. Growth can be very sensitive to those sizes: making one residue 7% smaller cut one cycle's a hundredfold, and giving fragments that differ only in H their own sizes, in place of one, moved some onsets by over 200 K, in several functionals alike. Growth counts as the film's where it's near its composition, the precursor doesn't go on depositing with its residues, and no one foreign solid stays favoured, with over one atom a nm² of its foreign elements on the face, through all the doses (in unlimited growth, the precursor's) of the last cycle, or of most of the last ones where they swing. One usually is after some dose, so a real film may be impure. Growth doesn't count as self-limited where a longer dose of the precursor, or of a co-reactant with Al or Zn, was found to raise the deposit steeply, to several layers. All four functionals put every checked deposition from a halide, a carbonyl or RuO4 too far uphill, by about half of its enthalpy's mean size, so a lack of growth, or etching, may be false even where they agree. This model missed our pass mark against published processes (70% of each outcome right, and temperatures within 50 K, better than guessing their median and 75% in order). So did an earlier version, whose cases guided its changes. It ran at its own doses, on flat faces, and is fitted to no case, but wasn't built blind to any. Growth counted, self-limited or not, at any temperature that the paper tried, unless one foreign solid stayed favoured. The figures are rev-vdW-DF2's. Its new cases are too few for a pass. Of 6 processes that grew the metal, it grew it in 3, but all of those are just old cases with one more dose. In 6 that grew an oxide or a nitride, it grew no metal, but nothing else either. For 7 precursors, its temperatures of decomposition were a mean 219 K from the published ones (42% of the absolute temperature; +162 K with its sign), or 120 K (23%; +40 K) if their carbon can become graphite, against 85 K for guessing their median. Many of the published ones are only upper bounds, and one is disputed. On the old cases, which are no test of the changes, it grew the metal in 19 of the 24 that did (RPBE in 4, and rev-vdW-DF2 in 2 if every adsorbate crowds every other), and wrongly in 3 of the 11 that didn't. It was off by 78 K (16%; +58 K) in 18 lowest reported temperatures of growth, against 47 K for guessing, and by 267 K (50%; +255 K) in 8 of decomposition, or 126 K (24%; +37 K) with graphite, against 86 K. Temperatures outside 50 to 650 °C count as those ends, and without graphite 9 of the 15 precursors didn't decompose below 650 °C. Most of the processes that grew the metal burn the ligands of Ru, Rh or Ir, and none confirms the model's growth from a chloride, or of a silicide or an aluminide. The model also missed our pass mark on published processes for Co, Cu, Ni, Pt, W and four nitrides, with no silicide or aluminide among them. They were listed beforehand, but the model was then changed after runs on closely related cycles, and a few weren't calculated. In rev-vdW-DF2 it grew the metal in 13 of 15 that did (7 if every adsorbate crowds every other, and 4 in RPBE), though two of those were only a Cu precursor's own decomposition. The count stayed at 13 until more of nitrogen's steps were added, which made it 14, but that came after these results had been seen, so the gain is no test. It grew the metal in just 2 of 12 more that had been set aside as poorer tests. It grew a conducting nitride in 2 of 10 that did, and only from 450 °C. Of 28 that gave an oxide, another nitride or nothing, it wrongly grew the conductor in 11 (4 with that crowding), and nothing in 14. With O₂ or O₃ as the only co-reactant, all 12 processes of Co, Cu, Ni and W really gave oxides, but it gave the metal in 7. It was off by a mean 122 K (23% of the absolute temperature; +89 K with its sign) in 11 lowest reported temperatures of growth, most of all on the nitrides, against 79 K for guessing their median. In 11 temperatures of decomposition, many only bounds and none on Cu or Ni, it was off by 264 K (51%; +264 K), or 135 K (26%; +84 K) with graphite, against 66 K. Those figures count as 650 °C the 2 that didn't grow below that, and the 7 that didn't decompose (1 with graphite)."], "members": [{"member": "Ir(C2H4)2Cp", "note": "No temperature can be given in RPBE. Any metal from the precursor by itself grows at this compound face's rates, though it would soon cover the face, so such growth may be false. The precursor's carbon has no sink in the model's main runs, so any that stays shuts the face, and limits the growth by assumption. A lack of deposition by the precursor alone, or a window's upper end, is therefore no sign that it's stable. In the other limit, if its carbon can also become graphite with no barrier, which may be too easy, the precursor alone first goes on depositing at 400 °C in rev-vdW-DF2. Only bare C atoms and chains become graphite, so any other fragments can jam the face, and delay that by over 100 K.", "rev-vdW-DF2": 673.0, "r²SCAN+rVV10": 723.0, "optB88-vdW": 673.0}, {"member": "Ir(CH2CHCH2)(CO)3", "note": "Any metal from the precursor by itself grows at this compound face's rates, though it would soon cover the face, so such growth may be false. The precursor's carbon has no sink in the model's main runs, so any that stays shuts the face, and limits the growth by assumption. A lack of deposition by the precursor alone, or a window's upper end, is therefore no sign that it's stable. In the other limit, if its carbon can also become graphite with no barrier, which may be too easy, the precursor alone first goes on depositing at 225 °C in rev-vdW-DF2. Only bare C atoms and chains become graphite, so any other fragments can jam the face, and delay that by over 100 K.", "rev-vdW-DF2": 498.0, "optB88-vdW": 498.0}, {"member": "Ir(CH2CHCH2)3", "note": "No temperature can be given in RPBE. Any metal from the precursor by itself grows at this compound face's rates, though it would soon cover the face, so such growth may be false. The precursor's carbon has no sink in the model's main runs, so any that stays shuts the face, and limits the growth by assumption. A lack of deposition by the precursor alone, or a window's upper end, is therefore no sign that it's stable. In the other limit, if its carbon can also become graphite with no barrier, which may be too easy, the precursor alone first goes on depositing at 225 °C in rev-vdW-DF2. Only bare C atoms and chains become graphite, so any other fragments can jam the face, and delay that by over 100 K.", "rev-vdW-DF2": 498.0}, {"member": "Ir(EtCp)(cod)", "note": "No temperature can be given in RPBE. Any metal from the precursor by itself grows at this compound face's rates, though it would soon cover the face, so such growth may be false. At 600 °C in optB88-vdW the deposit rises in step with the precursor's dose, though the precursor alone deposits almost nothing. That run has only the shared steps, and may crowd the precursor's own O, N or Si differently, so either result may be false. The precursor's carbon has no sink in the model's main runs, so any that stays shuts the face, and limits the growth by assumption. A lack of deposition by the precursor alone, or a window's upper end, is therefore no sign that it's stable. In the other limit, if its carbon can also become graphite with no barrier, which may be too easy, the precursor alone first goes on depositing at 500 °C in rev-vdW-DF2. Only bare C atoms and chains become graphite, so any other fragments can jam the face, and delay that by over 100 K.", "rev-vdW-DF2": 773.0, "r²SCAN+rVV10": 798.0, "optB88-vdW": 773.0}, {"member": "Ir(Me-amd)(CO)2", "note": "Any metal from the precursor by itself grows at this compound face's rates, though it would soon cover the face, so such growth may be false. As the precursor lands, a ligand already lets go of much of its hold on the metal, so its binding includes that, and its first barriers aren't those of the whole molecule. Whether a search finds such a form is partly chance, and can make similar precursors' binding differ by over 2 eV. The precursor's carbon has no sink in the model's main runs, so any that stays shuts the face, and limits the growth by assumption. A lack of deposition by the precursor alone, or a window's upper end, is therefore no sign that it's stable. In the other limit, if its carbon can also become graphite with no barrier, which may be too easy, the precursor alone first goes on depositing at 225 °C in rev-vdW-DF2. Only bare C atoms and chains become graphite, so any other fragments can jam the face, and delay that by over 100 K.", "rev-vdW-DF2": 498.0, "r²SCAN+rVV10": 573.0, "optB88-vdW": 448.0, "RPBE": 448.0}, {"member": "Ir(acac)(CO)2", "note": "No temperature can be given in r²SCAN+rVV10, optB88-vdW and RPBE. With shared crowding, 873 K. Any metal from the precursor by itself grows at this compound face's rates, though it would soon cover the face, so such growth may be false. As the precursor lands, a ligand already lets go of much of its hold on the metal, so its binding includes that, and its first barriers aren't those of the whole molecule. Whether a search finds such a form is partly chance, and can make similar precursors' binding differ by over 2 eV. The precursor's carbon has no sink in the model's main runs, so any that stays shuts the face, and limits the growth by assumption. A lack of deposition by the precursor alone, or a window's upper end, is therefore no sign that it's stable. In the other limit, if its carbon can also become graphite with no barrier, which may be too easy, the precursor alone first goes on depositing at 550 °C in rev-vdW-DF2. Only bare C atoms and chains become graphite, so any other fragments can jam the face, and delay that by over 100 K. Near or below the simulated amounts of O*, DFT's layers rebuild the face or react, so their saturation is unsure, and a real face may go on reacting.", "rev-vdW-DF2": 823.0}, {"member": "Ir(acac)3", "note": "No temperature can be given in RPBE. Any metal from the precursor by itself grows at this compound face's rates, though it would soon cover the face, so such growth may be false. The precursor's carbon has no sink in the model's main runs, so any that stays shuts the face, and limits the growth by assumption. A lack of deposition by the precursor alone, or a window's upper end, is therefore no sign that it's stable. In the other limit, if its carbon can also become graphite with no barrier, which may be too easy, the precursor alone first goes on depositing at 250 °C in rev-vdW-DF2. Only bare C atoms and chains become graphite, so any other fragments can jam the face, and delay that by over 100 K.", "r²SCAN+rVV10": 598.0, "optB88-vdW": 623.0}, {"member": "IrCl(CO)3", "note": "Any metal from the precursor by itself grows at this compound face's rates, though it would soon cover the face, so such growth may be false. The precursor's carbon has no sink in the model's main runs, so any that stays shuts the face, and limits the growth by assumption. A lack of deposition by the precursor alone, or a window's upper end, is therefore no sign that it's stable. In the other limit, if its carbon can also become graphite with no barrier, which may be too easy, the precursor alone first goes on depositing at 325 °C in rev-vdW-DF2. Only bare C atoms and chains become graphite, so any other fragments can jam the face, and delay that by over 100 K. ", "rev-vdW-DF2": 598.0, "r²SCAN+rVV10": 623.0, "optB88-vdW": 623.0, "RPBE": 673.0}, {"member": "IrCp(CO)2", "note": "With shared crowding, 648 K. Any metal from the precursor by itself grows at this compound face's rates, though it would soon cover the face, so such growth may be false. As the precursor lands, a ligand already lets go of much of its hold on the metal, so its binding includes that, and its first barriers aren't those of the whole molecule. Whether a search finds such a form is partly chance, and can make similar precursors' binding differ by over 2 eV. The precursor's carbon has no sink in the model's main runs, so any that stays shuts the face, and limits the growth by assumption. A lack of deposition by the precursor alone, or a window's upper end, is therefore no sign that it's stable. In the other limit, if its carbon can also become graphite with no barrier, which may be too easy, the precursor alone first goes on depositing at 350 °C in rev-vdW-DF2. Only bare C atoms and chains become graphite, so any other fragments can jam the face, and delay that by over 100 K.", "rev-vdW-DF2": 623.0, "r²SCAN+rVV10": 673.0, "optB88-vdW": 623.0, "RPBE": 723.0}]}, {"quantity": "the width of the film's window of self-limited growth up to 400 °C, in K (25 for each temperature in it)"}]}